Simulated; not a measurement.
{"property": "segregation of a dopant, solute or vacancy to a planar fault", "host": "GaN", "host_structure": "wurtzite", "fault": "I2 stacking fault on (0 0 0 1)", "guest": "Ca on a site of Ga, at a charge of −1", "series": ["Guests on sites of Ga at the I2 stacking fault on (0 0 0 1) in wurtzite GaN"], "definition": "A segregation energy is that of the cell with the guest at a site, less that with it at the reference, 12.6 Å from the fault's middle. A negative one means that the fault binds the guest. The cell has a uniform background of opposite charge, and no free carriers. The record is for this charge alone, which needn't be the stable one. The fault is polar: in r²SCAN an electron's potential energy steps by −0.191 eV across it, as the height rises towards the cation face. So a negative guest lies 0.191 eV higher anywhere below the fault, until free carriers screen the step. Its energies are shifted to count from the crystal on the other side, with the repeated cell's own field taken out. Every method takes r²SCAN's step, so they agree more than they otherwise would.", "method": "r²SCAN, with plane waves and PAW, in a fixed periodic cell of 240 sites, in which the faults lie 26 Å apart and the guest 11.0 Å from its images. The learned potential PET-MAD, which knows no charge, relaxed 24 starts, with the guest or its neighbours pushed off each site. r²SCAN relaxed every atom, from each ideal site, shaken and without symmetry. The plane waves faded out smoothly about a cutoff of 510 eV, with Gaussian smearing of 0.01 eV, and energies are taken to zero width. The k-mesh was 2×2×1, shifted off Γ. The DFT code's search for lower electronic states ran on each final structure, and included magnetic ones. HSE06 and PBEsol repeated the main sites as single points on r²SCAN's structures, at 480 and 480 eV. The structures were scaled by 1.000 for PBEsol, which brings the pure host to that functional's own volume. There is no spin–orbit coupling, and no vibration or temperature. Neighbours are listed out to 2.37 Å, or to 1.22 times the nearest one's distance if that is more.", "known_errors": "No segregation energy has been checked against a measurement. Wider or longer cells moved ten guests' energies by 0.003 eV (3%) on average, and at most by 0.019. A search with about three times the starts, and harder shakes, changed one of 32 cases drawn at random by over 0.01 eV: an interstitial H, by 0.08. None of those guests had a lone pair.", "segregation_energy_on_the_site_nearest_the_fault's_middle_eV": {"r2SCAN": 0.246, "HSE06": 0.228, "PBEsol": 0.239}, "agreement": "The methods agree on the sign. They span 0.018, or 8% of their mean size.", "lowest_site_near_the_fault": {"height_ang": 2.92, "segregation_energy_eV": {"r2SCAN": 0.171, "HSE06": 0.153, "PBEsol": 0.163}}, "sites": [{"height_ang": 0.32, "segregation_energy_eV": {"r2SCAN": 0.246, "HSE06": 0.228, "PBEsol": 0.239}, "r2SCAN": {"without_the_guest": {"stacking": "cubic", "neighbours_ang": "3 N at 1.947, 1 N at 1.954", "bader_charge_e": 1.66}, "neighbours_ang": "3 N at 2.211, 1 N at 2.230", "move_off_the_site_ang": 0.03, "bader_charge_e": 1.43, "gap_on_a_mesh_that_misses_the_band_edges_eV": 2.71}}, {"height_ang": -2.28, "segregation_energy_eV": {"r2SCAN": 0.197, "HSE06": 0.198, "PBEsol": 0.197}, "r2SCAN": {"without_the_guest": {"stacking": "cubic", "neighbours_ang": "3 N at 1.946, 1 N at 1.954", "bader_charge_e": 1.66}, "neighbours_ang": "3 N at 2.215, 1 N at 2.243", "move_off_the_site_ang": 0.05, "bader_charge_e": 1.44, "gap_on_a_mesh_that_misses_the_band_edges_eV": 2.62}}, {"height_ang": 2.92, "segregation_energy_eV": {"r2SCAN": 0.171, "HSE06": 0.153, "PBEsol": 0.163}, "r2SCAN": {"without_the_guest": {"stacking": "hexagonal", "neighbours_ang": "3 N at 1.947, 1 N at 1.952", "bader_charge_e": 1.66}, "neighbours_ang": "3 N at 2.211, 1 N at 2.226", "move_off_the_site_ang": 0.02, "bader_charge_e": 1.43, "gap_on_a_mesh_that_misses_the_band_edges_eV": 2.79}}, {"height_ang": -4.87, "segregation_energy_eV": {"r2SCAN": 0.215}, "r2SCAN": {"without_the_guest": {"stacking": "hexagonal", "neighbours_ang": "3 N at 1.947, 1 N at 1.952", "bader_charge_e": 1.67}, "neighbours_ang": "3 N at 2.215, 1 N at 2.240", "move_off_the_site_ang": 0.05, "bader_charge_e": 1.44, "gap_on_a_mesh_that_misses_the_band_edges_eV": 2.6}}, {"height_ang": 10.69, "segregation_energy_eV": {"r2SCAN": 0.0}, "r2SCAN": {"without_the_guest": {"stacking": "hexagonal", "neighbours_ang": "3 N at 1.946, 1 N at 1.952", "bader_charge_e": 1.67}, "neighbours_ang": "3 N at 2.215, 1 N at 2.242", "move_off_the_site_ang": 0.04, "bader_charge_e": 1.44, "gap_on_a_mesh_that_misses_the_band_edges_eV": 2.68}}, {"height_ang": -12.64, "role": "the reference", "stands_at_eV": 0.191, "r2SCAN": {"without_the_guest": {"stacking": "hexagonal", "neighbours_ang": "3 N at 1.946, 1 N at 1.952", "bader_charge_e": 1.67}, "neighbours_ang": "3 N at 2.215, 1 N at 2.242", "move_off_the_site_ang": 0.04, "bader_charge_e": 1.44, "gap_on_a_mesh_that_misses_the_band_edges_eV": 2.64}}], "clean_fault_r2SCAN": {"energy_mJ_per_m2": 52.3, "expansion_along_the_normal_ang": 0.009, "volume_for_each_site_ang3": 11.38}, "perfect_crystal_r2SCAN": {"space_group": "P6_3mc (186)", "unstrained_cell_to_which_the_indices_refer": {"a_ang": 3.184, "b_ang": 3.184, "c_ang": 5.184, "alpha": 90.0, "beta": 90.0, "gamma": 120.0}, "bulk_modulus_at_fixed_shape_and_sites_GPa": 197, "unstrained_gap_eV": 2.37}, "structures_r2SCAN": {"about": "The atoms are those nearest the guest, in Å from it, with z along the fault's normal.", "cell_ang": [[9.551, -5.514, 0.0], [0.0, 11.029, 0.0], [-1.592, -0.919, 25.93]], "at_a_height_of_0.32_ang": ["Ca 0.000 0.000 0.000", "N -1.798 -1.038 -0.759", "N 0.000 2.076 -0.758", "N 1.798 -1.038 -0.758", "N 0.000 0.000 2.230", "Ga 1.603 0.926 2.622", "Ga 0.000 -1.851 2.622", "Ga -1.603 0.926 2.622", "Ga 1.591 2.800 -0.043", "Ga 3.221 -0.022 -0.043", "Ga -1.629 -2.778 -0.043", "Ga 1.629 -2.778 -0.043", "Ga -3.220 -0.022 -0.043", "Ga -1.591 2.800 -0.043", "Ga -1.628 -0.940 -2.643", "Ga 0.000 1.880 -2.643", "Ga 1.629 -0.940 -2.643"], "at_the_reference": ["Ca 0.000 0.000 0.000", "N -1.822 -1.052 -0.693", "N 1.822 -1.052 -0.693", "N 0.000 2.104 -0.693", "N 0.000 0.000 2.242", "N 0.000 0.000 -3.155", "Ga -1.636 -0.944 -2.569", "Ga 1.636 -0.944 -2.569", "Ga 0.000 1.889 -2.569", "Ga 1.592 2.806 0.028", "Ga 3.226 -0.024 0.028", "Ga -1.634 -2.782 0.028", "Ga 1.634 -2.782 0.028", "Ga -3.226 -0.024 0.028", "Ga -1.592 2.806 0.028", "Ga -1.598 -0.922 2.671", "Ga 1.597 -0.922 2.671", "Ga 0.000 1.845 2.671"]}, "run_times": ["r²SCAN relaxation of the perfect crystal, in the DFT code (4 atoms): 12 s on 8 vCPUs (AMD EPYC).", "r²SCAN relaxation of a fault, with single points of it and of the perfect crystal, in the DFT code, 2 runs (20 to 40 atoms): 42 to 134 s each on 16 vCPUs (AMD EPYC).", "a search of a guest's sites and forms on the learned potential PET-MAD (240 atoms): 154 s on 16 vCPUs (AMD EPYC).", "r²SCAN runs of the wide cell without a guest, in the DFT code, 2 runs (240 atoms): 24 to 125 s each on 16 vCPUs (AMD EPYC).", "r²SCAN relaxation and single point of a guest at one site, in the DFT code, 6 runs (240 atoms): 401 to 637 s each on 16 vCPUs (AMD EPYC, Intel Xeon).", "HSE06 single points on r²SCAN's structures, in the DFT code (240 atoms): 5,639 s on 32 vCPUs (AMD EPYC 9755).", "PBEsol search for the perfect crystal's volume, in the DFT code (4 atoms): 4 s on 8 vCPUs (AMD EPYC).", "PBEsol single points on r²SCAN's structures, in the DFT code, 4 runs (240 atoms): 181 to 618 s each on 16 vCPUs (AMD EPYC, Intel Xeon)."]}